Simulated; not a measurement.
{"material": "R-3 ZnPdF₆(11-20) on C2/c Y₂GeO₅(110)", "family": "junctions of semiconductors and insulators", "design": {"substrate": "Y2GeO5", "film": "ZnPdF6", "fit": 1}, "method": "One abrupt interface between two stoichiometric slabs in vacuum, at 0 K, with the film strained to the substrate. Indices are on the axes of each space group's standard setting. Each crystal was relaxed beforehand in r²SCAN+rVV10 in VASP. The learned potential PET-MAD ranked its faces and endings, and with D3 chose the arrangement, and but for magnetic metals and some other magnets set the film's thinning and inner displacements and each slab's far face, which DFT holds as they are. r²SCAN+rVV10 in our DFT code (PAW, 480 eV, dipole correction) relaxed up to 6 Å on each side of the interface, and the same atoms of each slab alone, for up to three pairs of endings. The values are those of the pair with the highest work of separation less the cost of its two cuts, which is the potential's less what the bare slabs gain in DFT. Band edges are those of the unstrained bulk crystals in HSE06, plus any spin–orbit shift from r²SCAN in VASP, lined up by the atoms' potentials in each slab's middle, and followed to the interface along any field there.", "check_against_measurements": {"summary": "The valence offsets were compared with published measurements on 103 pairs, whatever face was measured, and the conduction offsets on 40, many of them derived from measured gaps. They were 0.91 and 0.93 eV off (root mean square). Half of the valence offsets were within 0.38 eV, but 19 missed by over 1 eV, and the worst by 3.9 eV. Sorted afterwards, those with a face that is said to be made neutral by a partly filled plane, or with a warning of a field, did no better than predicting no change, and those with a gap of over 6 eV were about 1.2 eV off. The work and the dipole are unchecked. About a fifth of the library was added after this comparison: most of its magnets, ordered alloys and semimetals, every crystal of over 24 atoms, and those with Pr, Nd or a noble gas.", "properties": {"valence offset": {"bar": "missed, with a mean error in a change of 0.92 eV, against a bar of 0.35 and 1.76 for predicting no change", "least_change_taken_as_resolved": "0.95 eV"}, "conduction offset": {"bar": "missed, with a mean error in a change of 0.70 eV, against a bar of 0.35 and 1.42 for predicting no change", "least_change_taken_as_resolved": "0.95 eV"}}}, "known_limit": "Our DFT code often warns that a k-mesh, which is shifted off Γ, lacks the crystal's symmetry. For 107 bulk crystals with that warning, the HSE06 gaps were within 0.1 eV of VASP's. Its effect on the slabs is untested.", "warnings": ["Only those faces of Y₂GeO₅ that have small cells were tried, so it may have one of lower energy.", "Nothing tests how far the two crystals would react in time, or whether this interface could be grown. Other faces, endings or oxygen contents can give very different values."], "caution": "Some of these results are doubtful; see the notes after them.", "substrate": {"formula": "Y2GeO5", "space_group": "C2/c", "lattice_lengths_A": [14.874, 6.804, 10.409], "face": "(110)", "cells_in_the_ending": 1, "outer_planes_before_relaxing": "GeO₂, O₂ at 0.3 Å, Y₂O at 0.8 Å, YGeO at 1.2 Å", "on_the_relaxed_bare_face": "each element's outermost atom lies at a depth of 0.0 Å for O, 0.8 Å for Ge and 1.1 Å for Y", "hse06_gap_eV": 5.86, "r2scan_rvv10_gap_without_spin_orbit_coupling_eV": 4.73, "spin_orbit_coupling_included": true, "bare_ionisation_energy_eV": 8.14, "bare_electron_affinity_eV": 2.28}, "film": {"formula": "ZnPdF6", "space_group": "R-3", "lattice_lengths_A": [4.864, 4.864, 13.649], "face": "(11-20)", "cells_in_the_ending": 1, "outer_planes_before_relaxing": "F, F₂ at 0.8 Å, ZnPd at 1.6 Å, F₃ at 2.4 Å (the cut goes through a plane of F₃, and leaves it partly filled, with F)", "on_the_relaxed_bare_face": "each element's outermost atom lies at a depth of 0.0 Å for F, 1.6 Å for Pd and 1.9 Å for Zn", "note": "The lattice lengths are the unstrained crystal's, and the bare levels the strained film's.", "hse06_gap_eV": 3.9, "r2scan_rvv10_gap_without_spin_orbit_coupling_eV": 2.19, "spin_orbit_coupling_included": true, "bare_ionisation_energy_eV": 11.17, "bare_electron_affinity_eV": 7.26}, "fit": "2 cells of ZnPdF₆(11-20) on 1 of Y₂GeO₅(110), with [1-100] along [1-10], in 74.6 Å² and 256 atoms; the film is strained by +1.7% and −4.2% in the plane and +1.9% along its normal", "values": {"valence_offset_eV": -1.61, "conduction_offset_eV": -3.57, "work_of_separation_J_per_m2": 1.4, "shortest_distance_across_A": 1.9, "interface_dipole_eV": 1.41, "alignment": "staggered (type II), with the lower conduction edge in ZnPdF₆ and the higher valence edge in Y₂GeO₅"}, "standard_errors": {}, "definitions": {"valence_offset_eV": "The film's valence edge less the substrate's.", "conduction_offset_eV": "The film's conduction edge less the substrate's.", "work_of_separation_J_per_m2": "The energy to part the interface into two relaxed slabs, with the film still strained.", "shortest_distance_across_A": "The shortest distance between an atom of the substrate and one of the film.", "interface_dipole_eV": "How far joining raises the film's levels against the substrate's, from where a common vacuum level puts them."}, "search": ["the learned potential PET-MAD, with D3's dispersion, relaxed 32 placings, and has a work of separation of 1.56 J/m² for this one", "Y₂GeO₅ ends, before relaxing and in one cell of its face, in GeO₂, O₂ at 0.3 Å, Y₂O at 0.8 Å, YGeO at 1.2 Å", "ZnPdF₆ ends, before relaxing and in one cell of its face, in F, F₂ at 0.8 Å, ZnPd at 1.6 Å, F₃ at 2.4 Å (the cut goes through a plane of F₃, and leaves it partly filled, with F)"], "other_endings": [], "bonding": "shortest distance across 1.90 Å (Zn–O, the film's atom first); contacts within 1.17 times their covalent radii and 0.7 Å of both atoms' shortest: Zn–O 2.7 per nm² at 1.90 Å, F–Y 6.7 per nm² at 2.20–2.52 Å", "structure": {"cell_A": [[8.178, 0.0, 0.0], [-3.173, 9.127, 0.0], [0.0, 0.0, 57.6]], "symbols": "O O Ge O O O Y Y O Ge Y O O O O Y Y O O O O Y Ge O Y Y O O O Ge O O O O Ge O O O Y Y O Ge Y O O O O Y Y O O O O Y Ge O Y Y O O O Ge O O O O Ge O O O Y Y O Ge Y O O O O Y Y O O O O Y Ge O Y Y O O O Ge O O O O Ge O O O Y Y O Ge Y O O O O Y Y O O O O Y Ge O Y Y O O O Ge O O F F F Zn Pd F F F F F F Zn Pd F F F F F F Zn Pd F F F F F F Zn Pd F F F F F F Zn Pd F F F F F F Zn Pd F F F F F F Zn Pd F F F F F F Zn Pd F F F F F F Zn Pd F F F F F F Zn Pd F F F F F F Zn Pd F F F F F F Zn Pd F F F F F F Zn Pd F F F F F F Zn Pd F F F F F F Zn Pd F F F F F F Zn Pd F F F", "substrate_atoms": 128, "positions_from_the_learned_potential_A": [[3.4, 1.54, 6.62], [-2.16, 6.29, 7.06], [2.55, 2.79, 7.39], [0.48, 0.13, 7.11], [0.92, 3.34, 7.12], [1.38, 6.9, 7.39], [-0.28, 5.47, 7.75], [-0.59, 1.82, 7.8], [3.45, 4.18, 7.91], [-2.47, 7.75, 7.92], [0.87, 8.95, 8.0], [5.71, 1.16, 8.64], [-0.92, 7.83, 8.87], [6.84, 3.77, 8.79], [4.36, 7.62, 9.06], [2.71, 6.12, 8.96], [4.86, 3.18, 9.37], [2.85, 1.83, 9.2], [0.71, 5.41, 9.77], [0.12, 1.54, 9.88], [1.71, 8.03, 10.02], [3.49, 9.11, 10.56], [1.75, 1.53, 10.55], [3.9, 4.86, 10.58], [-0.12, 7.27, 10.9], [-0.29, 3.88, 10.97], [5.94, 2.56, 11.22], [-1.66, 5.66, 11.41], [2.01, 0.08, 11.45], [4.82, 5.77, 11.74], [1.59, 2.81, 11.72], [4.24, 7.4, 11.88], [6.32, 0.42, 12.79], [0.65, 4.98, 12.81], [5.55, 2.0, 12.84], [0.38, 7.77, 13.09], [3.86, 2.05, 13.19], [4.41, 5.23, 13.4], [2.49, 3.87, 13.63], [2.32, 0.45, 13.69], [6.47, 2.98, 13.95], [0.42, 6.27, 13.98], [3.68, 7.65, 14.05], [-2.69, 8.78, 14.6], [1.99, 6.17, 14.78], [1.49, 2.3, 14.81], [-0.94, 6.13, 15.05], [5.56, 4.61, 15.26], [-0.52, 1.6, 15.33], [5.98, 0.08, 15.54], [3.54, 3.91, 15.78], [3.05, 0.04, 15.81], [4.55, 6.56, 15.99], [-1.82, 7.68, 16.54], [1.45, 9.07, 16.61], [6.75, 3.22, 16.64], [2.72, 5.76, 16.9], [2.55, 2.34, 16.96], [0.63, 0.98, 17.19], [1.18, 4.16, 17.4], [1.48, 7.56, 17.5], [-0.52, 4.21, 17.75], [4.39, 1.23, 17.78], [-1.28, 5.79, 17.8], [-2.21, 8.0, 18.78], [3.48, 3.43, 18.8], [0.2, 0.44, 18.83], [3.21, 6.22, 19.08], [6.69, 0.5, 19.18], [-0.94, 3.68, 19.39], [5.32, 2.32, 19.62], [1.97, 8.02, 19.68], [1.12, 1.43, 19.94], [3.24, 4.71, 19.97], [-1.67, 6.1, 20.04], [0.14, 7.22, 20.59], [4.82, 4.62, 20.77], [4.32, 0.75, 20.8], [1.89, 4.58, 21.04], [0.21, 3.05, 21.25], [2.31, 0.05, 21.32], [-2.54, 7.65, 21.53], [6.37, 2.35, 21.77], [2.7, 7.62, 21.8], [-0.79, 5.01, 21.98], [1.01, 6.13, 22.53], [4.28, 7.52, 22.6], [1.4, 1.67, 22.63], [5.55, 4.21, 22.89], [5.38, 0.79, 22.95], [0.28, 8.56, 23.18], [4.01, 2.61, 23.39], [4.31, 6.01, 23.49], [2.31, 2.66, 23.74], [4.04, 8.8, 23.77], [1.55, 4.23, 23.79], [0.49, 6.38, 24.7], [6.26, 1.85, 24.87], [-0.15, 8.0, 24.82], [5.89, 4.56, 25.15], [-1.85, 8.08, 25.14], [1.91, 2.07, 25.32], [-0.02, 0.77, 25.65], [4.81, 6.46, 25.73], [0.81, 8.95, 25.91], [6.18, 3.12, 26.08], [1.18, 4.63, 26.06], [2.96, 5.72, 26.55], [-0.38, 3.06, 26.72], [4.0, 8.32, 26.72], [5.01, 2.86, 27.41], [3.03, 1.49, 27.13], [1.96, 7.69, 27.51], [0.31, 6.14, 27.62], [1.15, 0.76, 27.75], [5.61, 6.07, 27.85], [2.19, 3.46, 27.83], [3.7, 4.86, 28.74], [-1.01, 5.89, 28.76], [4.35, 0.47, 28.62], [0.45, 2.72, 28.99], [5.02, 8.25, 28.77], [3.24, 6.95, 28.99], [6.98, 1.24, 28.86], [-0.96, 4.3, 29.41], [5.38, 1.82, 29.02], [-1.31, 7.24, 29.88], [4.58, 2.99, 30.02], [-1.8, 6.16, 50.98], [5.04, 4.01, 50.28], [2.08, 8.59, 50.02], [3.24, 7.45, 49.03], [6.24, 5.15, 49.44], [4.74, 6.28, 48.88], [4.99, 1.76, 48.5], [2.02, 6.05, 48.47], [0.53, 8.64, 47.78], [3.23, 8.55, 47.46], [-2.28, 8.5, 47.56], [4.97, 2.86, 46.86], [2.11, 5.13, 46.77], [0.79, 6.31, 46.03], [3.44, 6.3, 46.06], [-2.01, 6.23, 45.93], [4.69, 8.67, 45.16], [4.92, 3.97, 45.18], [1.92, 8.6, 45.09], [3.37, 7.42, 44.35], [6.2, 5.14, 44.34], [4.83, 6.26, 43.59], [4.98, 1.74, 43.53], [2.07, 6.22, 43.46], [0.58, 8.62, 42.76], [3.33, 8.54, 42.68], [-2.19, 8.58, 42.62], [4.95, 2.86, 41.87], [2.11, 5.14, 41.87], [0.74, 6.26, 41.11], [3.4, 6.31, 41.06], [-2.02, 6.22, 40.98], [4.67, 8.62, 40.28], [4.91, 3.98, 40.2], [1.89, 8.58, 40.15], [3.37, 7.42, 39.39], [6.2, 5.14, 39.39], [4.83, 6.26, 38.63], [4.98, 1.74, 38.58], [2.07, 6.22, 38.5], [0.58, 8.62, 37.8], [3.33, 8.54, 37.72], [-2.19, 8.58, 37.67], [4.95, 2.86, 36.91], [2.11, 5.14, 36.91], [0.76, 6.27, 36.14], [3.44, 6.29, 36.14], [-2.0, 6.22, 35.96], [4.67, 8.63, 35.32], [4.95, 4.0, 35.22], [1.81, 8.56, 35.14], [3.33, 7.39, 34.55], [6.19, 5.18, 34.36], [4.77, 6.28, 33.65], [4.86, 1.77, 33.52], [2.16, 6.2, 33.46], [0.46, 8.67, 32.67], [3.25, 8.71, 33.07], [-2.19, 8.52, 32.67], [4.86, 2.95, 31.93], [7.72, 0.52, 32.07], [0.94, 6.3, 31.07], [3.78, 5.57, 31.05], [4.23, 8.27, 30.82], [3.87, 1.6, 50.98], [-0.64, 8.57, 50.28], [-0.43, 4.03, 50.02], [0.73, 2.88, 49.03], [3.74, 0.58, 49.44], [2.24, 1.72, 48.88], [-0.69, 6.32, 48.5], [-0.48, 1.49, 48.47], [6.21, 4.07, 47.78], [0.73, 3.98, 47.46], [3.39, 3.94, 47.56], [-0.7, 7.42, 46.86], [7.78, 0.56, 46.77], [6.47, 1.75, 46.03], [0.94, 1.74, 46.06], [3.67, 1.67, 45.93], [2.19, 4.1, 45.16], [-0.75, 8.54, 45.18], [-0.58, 4.04, 45.09], [0.86, 2.86, 44.35], [3.7, 0.58, 44.34], [2.33, 1.69, 43.59], [-0.69, 6.31, 43.53], [-0.44, 1.65, 43.46], [6.25, 4.06, 42.76], [0.82, 3.98, 42.68], [3.48, 4.02, 42.62], [-0.72, 7.42, 41.87], [7.79, 0.58, 41.87], [6.42, 1.69, 41.11], [0.89, 1.74, 41.06], [3.65, 1.65, 40.98], [2.17, 4.06, 40.28], [-0.76, 8.54, 40.2], [-0.61, 4.02, 40.15], [0.86, 2.86, 39.39], [3.7, 0.58, 39.39], [2.33, 1.69, 38.63], [-0.69, 6.31, 38.58], [-0.44, 1.65, 38.5], [6.25, 4.06, 37.8], [0.82, 3.98, 37.72], [3.48, 4.02, 37.67], [-0.72, 7.42, 36.91], [7.79, 0.58, 36.91], [6.41, 1.7, 36.15], [0.9, 1.75, 36.1], [3.65, 1.63, 35.94], [2.2, 4.08, 35.3], [-0.79, 8.49, 35.2], [-0.61, 4.08, 35.11], [0.88, 2.91, 34.48], [3.63, 0.55, 34.35], [2.21, 1.64, 33.63], [-0.76, 6.36, 33.41], [-0.39, 1.84, 33.47], [6.15, 4.18, 32.69], [0.66, 4.14, 32.76], [3.28, 3.77, 32.79], [-0.72, 7.37, 31.72], [2.13, 5.04, 31.94], [6.29, 1.6, 31.35], [0.82, 1.36, 30.84], [1.99, 3.95, 30.33]], "relaxed_positions_A": [[3.4, 1.54, 6.62], [-2.16, 6.29, 7.06], [2.55, 2.79, 7.39], [0.48, 0.13, 7.11], [0.92, 3.34, 7.12], [1.38, 6.9, 7.39], [-0.28, 5.47, 7.75], [-0.59, 1.82, 7.8], [3.45, 4.18, 7.91], [-2.47, 7.75, 7.92], [0.87, 8.95, 8.0], [5.71, 1.16, 8.64], [-0.92, 7.83, 8.87], [6.84, 3.77, 8.79], [4.36, 7.62, 9.06], [2.71, 6.12, 8.96], [4.86, 3.18, 9.37], [2.85, 1.83, 9.2], [0.71, 5.41, 9.77], [0.12, 1.54, 9.88], [1.71, 8.03, 10.02], [3.49, 9.11, 10.56], [1.75, 1.53, 10.55], [3.9, 4.86, 10.58], [-0.12, 7.27, 10.9], [-0.29, 3.88, 10.97], [5.94, 2.56, 11.22], [-1.66, 5.66, 11.41], [2.01, 0.08, 11.45], [4.82, 5.77, 11.74], [1.59, 2.81, 11.72], [4.24, 7.4, 11.88], [6.32, 0.42, 12.79], [0.65, 4.98, 12.81], [5.55, 2.0, 12.84], [0.38, 7.77, 13.09], [3.86, 2.05, 13.19], [4.41, 5.23, 13.4], [2.49, 3.87, 13.63], [2.32, 0.45, 13.69], [6.47, 2.98, 13.95], [0.42, 6.27, 13.98], [3.68, 7.65, 14.05], [-2.69, 8.78, 14.6], [1.99, 6.17, 14.78], [1.49, 2.3, 14.81], [-0.94, 6.13, 15.05], [5.56, 4.61, 15.26], [-0.52, 1.6, 15.33], [5.98, 0.08, 15.54], [3.54, 3.91, 15.78], [3.05, 0.04, 15.81], [4.55, 6.56, 15.99], [-1.82, 7.68, 16.54], [1.45, 9.07, 16.61], [6.75, 3.22, 16.64], [2.72, 5.76, 16.9], [2.55, 2.34, 16.96], [0.63, 0.98, 17.19], [1.18, 4.16, 17.4], [1.48, 7.56, 17.5], [-0.52, 4.21, 17.75], [4.39, 1.23, 17.78], [-1.28, 5.79, 17.8], [-2.21, 8.0, 18.78], [3.48, 3.43, 18.8], [0.2, 0.44, 18.83], [3.21, 6.22, 19.08], [6.69, 0.5, 19.18], [-0.94, 3.68, 19.39], [5.32, 2.32, 19.62], [1.97, 8.02, 19.68], [1.12, 1.43, 19.94], [3.24, 4.71, 19.97], [-1.67, 6.1, 20.04], [0.14, 7.22, 20.59], [4.82, 4.62, 20.77], [4.32, 0.75, 20.8], [1.89, 4.58, 21.04], [0.21, 3.05, 21.25], [2.31, 0.05, 21.32], [-2.54, 7.65, 21.53], [6.37, 2.35, 21.77], [2.7, 7.62, 21.8], [-0.79, 5.01, 21.98], [1.01, 6.13, 22.53], [4.28, 7.52, 22.6], [1.4, 1.67, 22.63], [5.55, 4.21, 22.89], [5.38, 0.79, 22.95], [0.28, 8.56, 23.18], [4.01, 2.61, 23.39], [4.31, 6.01, 23.49], [2.31, 2.66, 23.74], [4.04, 8.8, 23.77], [1.55, 4.23, 23.79], [0.51, 6.39, 24.74], [6.26, 1.83, 24.92], [-0.14, 8.01, 24.82], [5.88, 4.56, 25.17], [-1.84, 8.07, 25.16], [1.89, 2.1, 25.33], [-0.01, 0.76, 25.6], [4.8, 6.46, 25.69], [0.79, 8.97, 25.92], [6.19, 3.12, 26.08], [1.19, 4.62, 26.04], [2.98, 5.71, 26.59], [-0.38, 3.09, 26.75], [3.99, 8.32, 26.72], [5.02, 2.87, 27.42], [3.02, 1.5, 27.12], [1.96, 7.7, 27.49], [0.31, 6.14, 27.64], [1.14, 0.77, 27.75], [5.61, 6.06, 27.86], [2.19, 3.46, 27.85], [3.69, 4.88, 28.71], [-1.01, 5.87, 28.76], [4.35, 0.46, 28.62], [0.45, 2.72, 28.98], [5.02, 8.25, 28.73], [3.22, 6.96, 29.01], [6.98, 1.24, 28.88], [-0.93, 4.31, 29.47], [5.38, 1.82, 28.99], [-1.32, 7.23, 29.89], [4.59, 3.0, 30.02], [-1.8, 6.15, 50.96], [5.04, 4.0, 50.26], [2.08, 8.58, 50.0], [3.24, 7.44, 49.01], [6.24, 5.14, 49.42], [4.75, 6.28, 48.86], [4.99, 1.75, 48.48], [2.02, 6.05, 48.46], [0.54, 8.63, 47.77], [3.24, 8.54, 47.44], [-2.28, 8.5, 47.55], [4.98, 2.85, 46.85], [2.11, 5.12, 46.75], [0.79, 6.31, 46.02], [3.45, 6.29, 46.05], [-2.0, 6.22, 45.92], [4.69, 8.66, 45.14], [4.93, 3.97, 45.17], [1.92, 8.59, 45.07], [3.37, 7.41, 44.33], [6.21, 5.13, 44.33], [4.83, 6.25, 43.57], [4.99, 1.74, 43.52], [2.07, 6.21, 43.44], [0.58, 8.61, 42.74], [3.33, 8.53, 42.66], [-2.19, 8.58, 42.61], [4.96, 2.85, 41.85], [2.12, 5.13, 41.85], [0.74, 6.25, 41.1], [3.4, 6.3, 41.04], [-2.02, 6.21, 40.96], [4.67, 8.61, 40.26], [4.92, 3.97, 40.19], [1.9, 8.58, 40.13], [3.37, 7.41, 39.38], [6.21, 5.13, 39.37], [4.83, 6.25, 38.62], [4.99, 1.74, 38.56], [2.07, 6.21, 38.48], [0.58, 8.61, 37.79], [3.33, 8.53, 37.71], [-2.19, 8.58, 37.65], [4.96, 2.85, 36.9], [2.12, 5.13, 36.9], [0.76, 6.26, 36.14], [3.43, 6.28, 36.13], [-2.0, 6.22, 35.97], [4.67, 8.61, 35.32], [4.95, 3.99, 35.23], [1.82, 8.57, 35.16], [3.33, 7.38, 34.51], [6.19, 5.17, 34.36], [4.77, 6.24, 33.66], [4.86, 1.75, 33.53], [2.15, 6.14, 33.52], [0.46, 8.63, 32.72], [3.24, 8.65, 33.04], [-2.19, 8.49, 32.65], [4.86, 2.93, 31.89], [7.72, 0.5, 32.07], [0.95, 6.3, 31.15], [3.75, 5.63, 31.11], [4.21, 8.28, 30.78], [3.88, 1.59, 50.96], [-0.64, 8.56, 50.26], [-0.42, 4.02, 50.0], [0.74, 2.87, 49.01], [3.74, 0.58, 49.42], [2.25, 1.71, 48.86], [-0.68, 6.32, 48.48], [-0.48, 1.48, 48.46], [6.21, 4.07, 47.77], [0.73, 3.97, 47.44], [3.4, 3.93, 47.55], [-0.7, 7.41, 46.85], [7.79, 0.56, 46.75], [6.47, 1.74, 46.02], [0.94, 1.73, 46.05], [3.67, 1.66, 45.92], [2.19, 4.1, 45.14], [-0.75, 8.53, 45.17], [-0.58, 4.03, 45.07], [0.87, 2.85, 44.33], [3.7, 0.57, 44.33], [2.33, 1.68, 43.57], [-0.69, 6.3, 43.52], [-0.43, 1.65, 43.44], [6.26, 4.05, 42.74], [0.83, 3.97, 42.66], [3.49, 4.01, 42.61], [-0.72, 7.41, 41.85], [7.79, 0.57, 41.85], [6.42, 1.68, 41.1], [0.9, 1.74, 41.04], [3.66, 1.65, 40.96], [2.17, 4.05, 40.26], [-0.76, 8.53, 40.19], [-0.6, 4.01, 40.13], [0.87, 2.85, 39.38], [3.7, 0.57, 39.37], [2.33, 1.68, 38.62], [-0.69, 6.3, 38.56], [-0.43, 1.65, 38.48], [6.26, 4.05, 37.79], [0.83, 3.97, 37.71], [3.49, 4.01, 37.65], [-0.72, 7.41, 36.9], [7.79, 0.57, 36.9], [6.42, 1.68, 36.15], [0.89, 1.74, 36.09], [3.65, 1.63, 35.95], [2.19, 4.05, 35.31], [-0.79, 8.49, 35.21], [-0.6, 4.08, 35.12], [0.87, 2.9, 34.42], [3.63, 0.54, 34.36], [2.22, 1.61, 33.64], [-0.77, 6.34, 33.44], [-0.41, 1.78, 33.53], [6.15, 4.15, 32.73], [0.66, 4.1, 32.76], [3.3, 3.74, 32.79], [-0.75, 7.35, 31.7], [2.14, 5.02, 31.96], [6.29, 1.59, 31.39], [0.81, 1.42, 30.9], [2.01, 3.97, 30.34]], "largest_force_eV_per_A": 0.047}, "notes_on_the_results": {"warnings": ["Alone, the slab of ZnPdF₆ has states deep in its gap, as a face that isn't fully reconstructed does. Its bare levels, the dipole and the work may therefore be far from a real surface's, and so may the line-up where the crystals hardly bond."]}, "run_times": ["structure search with the learned potential PET-MAD and D3 (256 atoms): 907 s on 16 vCPUs (Intel Xeon).", "r²SCAN+rVV10 potentials and edges of a bulk crystal in our DFT code, 2 runs (8 to 32 atoms): 8 to 24 s each on 16 vCPUs (AMD EPYC, Intel Xeon).", "HSE06 band edges of a bulk crystal in our DFT code (32 atoms): 8 s on 60 vCPUs (AMD EPYC).", "HSE06 band edges of a bulk crystal in our DFT code (8 atoms): 15 s on 16 vCPUs (AMD EPYC).", "r²SCAN+rVV10 relaxation of a slab in our DFT code, 3 runs (128 to 256 atoms): 122 to 877 s each on 16 vCPUs (Intel Xeon).", "r²SCAN+rVV10 single point of a slab in our DFT code, 3 runs (128 to 256 atoms): 170 to 418 s each on 16 vCPUs (Intel Xeon)."]}